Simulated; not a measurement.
{"formula": "Ra2AcOsO6", "space_group": "Fm-3m", "property": "magnetic ground state among collinear orders", "method": {"name": "r²SCAN", "program": "dft", "known_error": "On insulators without a U in our tests, it told rightly whether a magnet has a net moment or is an antiferromagnet in 124 of 135, missed measured ordered moments by 0.4 μB on average, and gave an order to 9 of 22 that really have none."}, "notes": ["The moments are spins alone, and a site's is that within a sphere whose radius is about 0.4 of its atom's shortest bond. That holds only a third to three quarters of a 4d or 5d ion's spin.", "The values with spin–orbit coupling rest on a further run, with no atom moved and the spins started along c. All the others leave it out.", "Nearly all the compounds of Ra from which the hull is built are copies of like elements' compounds, so a missing competing phase is likelier than usual.", "The magnetic orders were compared without spin–orbit coupling, which is strong on Os, and can change which is lowest."], "caution": "Some of these results are doubtful; see the notes after them.", "values": {"magnetic_order": "antiferromagnetic", "kind_of_order_is_decided_in_this_method": true, "net_moment_μB_per_formula_unit": 0.0, "site_moments_μB": {"Os": [1.37, -1.37], "O": [0.09, -0.09]}, "with_spin_orbit": {"sizes_of_spin_moments_μB": {"Os": 1.33}}, "without_it_on_the_same_k_points": {"sizes_of_spin_moments_μB": {"Os": 1.37}}, "list_of_orders": [{"order": "the ground state's order (spins opposed in 2/3 of the Os–Os pairs at 6.22 Å)", "energy_meV_per_magnetic_atom": -48}, {"order": "spins opposed in half of the Os–Os pairs at 6.22 Å", "energy_meV_per_magnetic_atom": -38}, {"order": "parallel spins", "energy_meV_per_magnetic_atom": 0}, {"order": "no moments", "energy_meV_per_magnetic_atom": 905}]}, "structure": {"cell": {"a": 8.792}, "sites": [["Ra", "8c", 0.25, 0.25, 0.25], ["Ac", "4a", 0, 0, 0], ["Os", "4b", 0.5, 0.5, 0.5], ["O", "24e", 0.2761, 0, 0]], "relaxed_in": "r²SCAN", "starting_structure": "a guess, made by putting other elements into another crystal's structure, with its cell estimated from like compounds, by learned potentials and a fit to DFT's volumes"}, "ground_state": {"method": "r²SCAN", "program": "dft", "energy_above_hull_meV_per_atom": 0}, "notes_on_the_results": {"notes": ["By their coarse meshes of k-points, the list's energies can be several meV off.", "Spins are opposed in 2/3 of the Os–Os pairs at 6.22 Å and in none at 8.79 Å. The spins form alternating (100) layers, 4.4 Å apart. With its spins parallel, the net moment is 3.00 μB per formula unit, which counts the spin outside the spheres too.", "This is the lowest state found from four collinear starts. The list's distances and energies, per Os, are from rougher runs with fewer k-points, on the structure relaxed from parallel spins. With the two compared states relaxed and with the full k-points, this state lies 48 meV per Os below parallel spins. In the list, the state at +905 is a metal.", "Without a U, the gap in r²SCAN of a compound with moments on an open d shell can be several times too narrow."]}}